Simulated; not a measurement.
{"series": "Adsorption of the methylaluminium chlorides on GaN(0001), with three Cl for every four top Ga atoms", "what_changes": "the number of Cl", "about": "These values are gathered from the members' own records, and the series may have further members that aren't given here. A pair of members is compared in the methods that have both. The methods disagree on it if two put it in opposite orders, each by more than any stated margin, and it's otherwise too close to tell if one is within that margin. Signs are counted likewise. A percentage is null where the mean size is within the margin. Agreement between methods doesn't show that they're right.", "quantities": [{"quantity": "adsorption energy, in eV", "methods_and_checks": ["Plane-wave PAW DFT, with one adsorbate in a periodic slab's cell. A learned potential proposed the poses, r²SCAN+rVV10 relaxed the best, and the other functionals took its lowest structure, which they relaxed again on metals and left as it was elsewhere, so another form may be lower in them. Each value is for the lowest structure found in which the adsorbate stays whole, counted from the clean slab and the free adsorbate, and is negative for binding. A member that reacted in every start, or in effect in its lowest structure, is missing. Reactions weren't searched for and no barrier was calculated, so a member with no remark on a lower product may be only metastable too. Members can also differ in their cell, as each one's coverage shows, and unlike surfaces in their slab's thickness and in how fully they're ended."], "members": [{"member": "AlMe3", "note": "1.0 per nm²; C bonded to the surface's Ga at 1.99 Å, with 2 Ga–Cl bonds of the slab opened; counted from the monomer, though its vapour can be largely dimers; the search also met a lower product of a reaction, at -1.12 eV in r²SCAN+rVV10; its class is unchecked against measurements", "r²SCAN+rVV10": -0.94, "rev-vdW-DF2": -0.66, "RPBE-D3": -0.73, "HSE06-D3": -1.1, "ωB97M-V": -1.05}, {"member": "AlMe2Cl", "note": "1.0 per nm²; C bonded to the surface's Ga at 2.00 Å, with 2 Ga–Cl bonds of the slab opened; counted from the monomer, though its vapour can be largely dimers; the search also met a lower product of a reaction, at -0.90 eV in r²SCAN+rVV10; its class is unchecked against measurements", "r²SCAN+rVV10": -0.72, "rev-vdW-DF2": -0.42, "RPBE-D3": -0.49, "HSE06-D3": -0.89, "ωB97M-V": -0.81}, {"member": "AlCl3", "note": "1.0 per nm²; Al bonded to the surface's Cl at 2.54 Å; counted from the monomer, though its vapour can be largely dimers; its class is unchecked against measurements", "r²SCAN+rVV10": -0.58, "rev-vdW-DF2": -0.49, "RPBE-D3": -0.41, "HSE06-D3": -0.7, "ωB97M-V": -0.6}], "agreement": {"margin": 0.05, "all methods": {"on_each_member's_sign": {"agree": 3, "disagree": 0}, "on_each_pair's_order": {"agree": 2, "disagree": 1}}, "rev-vdW-DF2 against r²SCAN+rVV10": {"on_each_member's_sign": {"agree": 3, "disagree": 0}, "on_each_pair's_order": {"agree": 2, "disagree": 1}, "mean_difference": 0.223, "mean_absolute_difference_as_percent_of_the_mean_size": 29.9, "mean_absolute_difference_in_changes_between_members_as_percent_of_their_mean_size": 58.3}, "RPBE-D3 against r²SCAN+rVV10": {"on_each_member's_sign": {"agree": 3, "disagree": 0}, "on_each_pair's_order": {"agree": 3, "disagree": 0}, "mean_difference": 0.203, "mean_absolute_difference_as_percent_of_the_mean_size": 27.2, "mean_absolute_difference_in_changes_between_members_as_percent_of_their_mean_size": 16.7}, "HSE06-D3 against r²SCAN+rVV10": {"on_each_member's_sign": {"agree": 3, "disagree": 0}, "on_each_pair's_order": {"agree": 3, "disagree": 0}, "mean_difference": -0.15, "mean_absolute_difference_as_percent_of_the_mean_size": 20.1, "mean_absolute_difference_in_changes_between_members_as_percent_of_their_mean_size": 13.9}, "ωB97M-V against r²SCAN+rVV10": {"on_each_member's_sign": {"agree": 3, "disagree": 0}, "on_each_pair's_order": {"agree": 3, "disagree": 0}, "mean_difference": -0.0733, "mean_absolute_difference_as_percent_of_the_mean_size": 9.8, "mean_absolute_difference_in_changes_between_members_as_percent_of_their_mean_size": 25.0}}}]}